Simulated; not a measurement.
{"series": "Thermal ALD on C54-TiSi₂(131) from Ti(N(CH3)2)4", "what_changes": "the co-reactant", "about": "These values are gathered from the members' own records, and the series may have further members that aren't given here. A pair of members is compared in the methods that have both. The methods disagree on it if two put it in opposite orders, each by more than any stated margin, and it's otherwise too close to tell if one is within that margin. Signs are counted likewise. A percentage is null where the mean size is within the margin. Agreement between methods doesn't show that they're right.", "quantities": [{"quantity": "the width of the film's window of self-limited growth up to 400 °C, in K (25 for each temperature in it)", "methods_and_checks": ["Our own mean-field simulations of thermal ALD on one face of the film, every 25 °C from 50 to 650 °C, with rate constants from plane-wave DFT: rev-vdW-DF2's structures and vibrations, and each functional's single points. Doses are 10 Pa of the precursor for 2 s and 100 Pa of each co-reactant for 10 s. optB88-vdW is close kin to rev-vdW-DF2, and RPBE has no dispersion, which can give a molecule a false barrier to landing. The model has only the film's own surface and buries free carbon only where a quantity says so, so it can miss the decomposition that ends a real window. It assumes that by-products never return, so that an uphill cycle can run, that a dose of Si or B limits itself, and that just one layer of a compound film can react in a cycle, and mixes freely. It also assumes that H and a co-reactant's own species don't crowd the precursor's, though in DFT's layers they do. Many windows rest on that, so a note gives rev-vdW-DF2's value with shared crowding where it differs. Each cycle has its own list of steps, whose choice can change a carbon-bearing precursor's growth hundreds of times, and decide whether there is any. A full layer can jam, since a step's products need their whole size in it, which can give a false lack of growth. Growth can be very sensitive to those sizes: making one residue 7% smaller cut one cycle's a hundredfold, and giving fragments that differ only in H their own sizes, in place of one, moved some onsets by over 200 K, in several functionals alike. Growth counts as the film's where it's near its composition, the precursor doesn't go on depositing with its residues, and no one foreign solid stays favoured, with over one atom a nm² of its foreign elements on the face, through all the doses (in unlimited growth, the precursor's) of the last cycle, or of most of the last ones where they swing. One usually is after some dose, so a real film may be impure. Growth doesn't count as self-limited where a longer dose of the precursor, or of a co-reactant with Al or Zn, was found to raise the deposit steeply, to several layers. All four functionals put every checked deposition from a halide, a carbonyl or RuO4 too far uphill, by about half of its enthalpy's mean size, so a lack of growth, or etching, may be false even where they agree. This model missed our pass mark against published processes (70% of each outcome right, and temperatures within 50 K, better than guessing their median and 75% in order). So did an earlier version, whose cases guided its changes. It ran at its own doses, on flat faces, and is fitted to no case, but wasn't built blind to any. Growth counted, self-limited or not, at any temperature that the paper tried, unless one foreign solid stayed favoured. The figures are rev-vdW-DF2's. Its new cases are too few for a pass. Of 6 processes that grew the metal, it grew it in 3, but all of those are just old cases with one more dose. In 6 that grew an oxide or a nitride, it grew no metal, but nothing else either. For 7 precursors, its temperatures of decomposition were a mean 219 K from the published ones (42% of the absolute temperature; +162 K with its sign), or 120 K (23%; +40 K) if their carbon can become graphite, against 85 K for guessing their median. Many of the published ones are only upper bounds, and one is disputed. On the old cases, which are no test of the changes, it grew the metal in 19 of the 24 that did (RPBE in 4, and rev-vdW-DF2 in 2 if every adsorbate crowds every other), and wrongly in 3 of the 11 that didn't. It was off by 78 K (16%; +58 K) in 18 lowest reported temperatures of growth, against 47 K for guessing, and by 267 K (50%; +255 K) in 8 of decomposition, or 126 K (24%; +37 K) with graphite, against 86 K. Temperatures outside 50 to 650 °C count as those ends, and without graphite 9 of the 15 precursors didn't decompose below 650 °C. Most of the processes that grew the metal burn the ligands of Ru, Rh or Ir, and none confirms the model's growth from a chloride, or of a silicide or an aluminide. The model also missed our pass mark on published processes for Co, Cu, Ni, Pt, W and four nitrides, with no silicide or aluminide among them. They were listed beforehand, but the model was then changed after runs on closely related cycles, and a few weren't calculated. In rev-vdW-DF2 it grew the metal in 13 of 15 that did (7 if every adsorbate crowds every other, and 4 in RPBE), though two of those were only a Cu precursor's own decomposition. The count stayed at 13 until more of nitrogen's steps were added, which made it 14, but that came after these results had been seen, so the gain is no test. It grew the metal in just 2 of 12 more that had been set aside as poorer tests. It grew a conducting nitride in 2 of 10 that did, and only from 450 °C. Of 28 that gave an oxide, another nitride or nothing, it wrongly grew the conductor in 11 (4 with that crowding), and nothing in 14. With O₂ or O₃ as the only co-reactant, all 12 processes of Co, Cu, Ni and W really gave oxides, but it gave the metal in 7. It was off by a mean 122 K (23% of the absolute temperature; +89 K with its sign) in 11 lowest reported temperatures of growth, most of all on the nitrides, against 79 K for guessing their median. In 11 temperatures of decomposition, many only bounds and none on Cu or Ni, it was off by 264 K (51%; +264 K), or 135 K (26%; +84 K) with graphite, against 66 K. Those figures count as 650 °C the 2 that didn't grow below that, and the 7 that didn't decompose (1 with graphite)."], "members": [{"member": "Si2Cl6 and then H2", "note": "The precursor's carbon has no sink in the model's main runs, so any that stays shuts the face, and limits the growth by assumption. A lack of deposition by the precursor alone, or a window's upper end, is therefore no sign that it's stable. In the other limit, if its carbon can also become graphite with no barrier, which may be too easy, the precursor alone first goes on depositing at 375 °C in rev-vdW-DF2. Only bare C atoms and chains become graphite, so any other fragments can jam the face, and delay that by over 100 K. Near or below the simulated amounts of N*, DFT's layers rebuild the face or react, so their saturation is unsure, and a real face may go on reacting.", "rev-vdW-DF2": 0.0, "r²SCAN+rVV10": 0.0, "optB88-vdW": 0.0, "RPBE": 0.0}, {"member": "Si2H6", "note": "The precursor's carbon has no sink in the model's main runs, so any that stays shuts the face, and limits the growth by assumption. A lack of deposition by the precursor alone, or a window's upper end, is therefore no sign that it's stable. In the other limit, if its carbon can also become graphite with no barrier, which may be too easy, the precursor alone first goes on depositing at 375 °C in rev-vdW-DF2. Only bare C atoms and chains become graphite, so any other fragments can jam the face, and delay that by over 100 K. Near or below the simulated amounts of Si*, DFT's layers rebuild the face or react, so their saturation is unsure, and a real face may go on reacting.", "rev-vdW-DF2": 0.0, "r²SCAN+rVV10": 0.0, "optB88-vdW": 0.0, "RPBE": 0.0}, {"member": "Si3H8", "note": "The precursor's carbon has no sink in the model's main runs, so any that stays shuts the face, and limits the growth by assumption. A lack of deposition by the precursor alone, or a window's upper end, is therefore no sign that it's stable. In the other limit, if its carbon can also become graphite with no barrier, which may be too easy, the precursor alone first goes on depositing at 375 °C in rev-vdW-DF2. Only bare C atoms and chains become graphite, so any other fragments can jam the face, and delay that by over 100 K. Near or below the simulated amounts of Si*, DFT's layers rebuild the face or react, so their saturation is unsure, and a real face may go on reacting.", "rev-vdW-DF2": 0.0, "r²SCAN+rVV10": 0.0, "optB88-vdW": 0.0, "RPBE": 0.0}, {"member": "SiCl4 and then H2", "note": "The precursor's carbon has no sink in the model's main runs, so any that stays shuts the face, and limits the growth by assumption. A lack of deposition by the precursor alone, or a window's upper end, is therefore no sign that it's stable. In the other limit, if its carbon can also become graphite with no barrier, which may be too easy, the precursor alone first goes on depositing at 375 °C in rev-vdW-DF2. Only bare C atoms and chains become graphite, so any other fragments can jam the face, and delay that by over 100 K. Near or below the simulated amounts of N*, DFT's layers rebuild the face or react, so their saturation is unsure, and a real face may go on reacting.", "rev-vdW-DF2": 0.0, "r²SCAN+rVV10": 0.0, "optB88-vdW": 0.0, "RPBE": 0.0}, {"member": "SiH2Cl2", "note": "The precursor's carbon has no sink in the model's main runs, so any that stays shuts the face, and limits the growth by assumption. A lack of deposition by the precursor alone, or a window's upper end, is therefore no sign that it's stable. In the other limit, if its carbon can also become graphite with no barrier, which may be too easy, the precursor alone first goes on depositing at 375 °C in rev-vdW-DF2. Only bare C atoms and chains become graphite, so any other fragments can jam the face, and delay that by over 100 K. Near or below the simulated amounts of Si*, DFT's layers rebuild the face or react, so their saturation is unsure, and a real face may go on reacting.", "rev-vdW-DF2": 0.0, "r²SCAN+rVV10": 0.0, "optB88-vdW": 0.0, "RPBE": 0.0}, {"member": "SiH2I2", "note": "The precursor's carbon has no sink in the model's main runs, so any that stays shuts the face, and limits the growth by assumption. A lack of deposition by the precursor alone, or a window's upper end, is therefore no sign that it's stable. In the other limit, if its carbon can also become graphite with no barrier, which may be too easy, the precursor alone first goes on depositing at 375 °C in rev-vdW-DF2. Only bare C atoms and chains become graphite, so any other fragments can jam the face, and delay that by over 100 K. Near or below the simulated amounts of Si*, DFT's layers rebuild the face or react, so their saturation is unsure, and a real face may go on reacting.", "rev-vdW-DF2": 0.0, "r²SCAN+rVV10": 0.0, "optB88-vdW": 0.0, "RPBE": 0.0}, {"member": "SiH3CH3", "note": "The precursor's carbon has no sink in the model's main runs, so any that stays shuts the face, and limits the growth by assumption. A lack of deposition by the precursor alone, or a window's upper end, is therefore no sign that it's stable. In the other limit, if its carbon can also become graphite with no barrier, which may be too easy, the precursor alone first goes on depositing at 375 °C in rev-vdW-DF2. Only bare C atoms and chains become graphite, so any other fragments can jam the face, and delay that by over 100 K. Near or below the simulated amounts of Si*, DFT's layers rebuild the face or react, so their saturation is unsure, and a real face may go on reacting.", "rev-vdW-DF2": 0.0, "r²SCAN+rVV10": 0.0, "optB88-vdW": 0.0, "RPBE": 0.0}, {"member": "SiH3Cl", "note": "The precursor's carbon has no sink in the model's main runs, so any that stays shuts the face, and limits the growth by assumption. A lack of deposition by the precursor alone, or a window's upper end, is therefore no sign that it's stable. In the other limit, if its carbon can also become graphite with no barrier, which may be too easy, the precursor alone first goes on depositing at 375 °C in rev-vdW-DF2. Only bare C atoms and chains become graphite, so any other fragments can jam the face, and delay that by over 100 K. Near or below the simulated amounts of Si*, DFT's layers rebuild the face or react, so their saturation is unsure, and a real face may go on reacting.", "rev-vdW-DF2": 0.0, "r²SCAN+rVV10": 0.0, "optB88-vdW": 0.0, "RPBE": 0.0}, {"member": "SiH3N(CH3)2", "note": "The precursor's carbon has no sink in the model's main runs, so any that stays shuts the face, and limits the growth by assumption. A lack of deposition by the precursor alone, or a window's upper end, is therefore no sign that it's stable. In the other limit, if its carbon can also become graphite with no barrier, which may be too easy, the precursor alone first goes on depositing at 375 °C in rev-vdW-DF2. Only bare C atoms and chains become graphite, so any other fragments can jam the face, and delay that by over 100 K. Near or below the simulated amounts of Si*, DFT's layers rebuild the face or react, so their saturation is unsure, and a real face may go on reacting.", "rev-vdW-DF2": 0.0, "r²SCAN+rVV10": 0.0, "optB88-vdW": 0.0, "RPBE": 0.0}, {"member": "SiH4", "note": "The precursor's carbon has no sink in the model's main runs, so any that stays shuts the face, and limits the growth by assumption. A lack of deposition by the precursor alone, or a window's upper end, is therefore no sign that it's stable. In the other limit, if its carbon can also become graphite with no barrier, which may be too easy, the precursor alone first goes on depositing at 375 °C in rev-vdW-DF2. Only bare C atoms and chains become graphite, so any other fragments can jam the face, and delay that by over 100 K. Near or below the simulated amounts of Si*, DFT's layers rebuild the face or react, so their saturation is unsure, and a real face may go on reacting.", "rev-vdW-DF2": 0.0, "r²SCAN+rVV10": 0.0, "optB88-vdW": 0.0, "RPBE": 0.0}, {"member": "SiH4 and then H2", "note": "The precursor's carbon has no sink in the model's main runs, so any that stays shuts the face, and limits the growth by assumption. A lack of deposition by the precursor alone, or a window's upper end, is therefore no sign that it's stable. In the other limit, if its carbon can also become graphite with no barrier, which may be too easy, the precursor alone first goes on depositing at 375 °C in rev-vdW-DF2. Only bare C atoms and chains become graphite, so any other fragments can jam the face, and delay that by over 100 K. Near or below the simulated amounts of N* and Si*, DFT's layers rebuild the face or react, so their saturation is unsure, and a real face may go on reacting.", "rev-vdW-DF2": 0.0, "r²SCAN+rVV10": 0.0, "optB88-vdW": 0.0, "RPBE": 0.0}, {"member": "SiHCl3 and then H2", "note": "The precursor's carbon has no sink in the model's main runs, so any that stays shuts the face, and limits the growth by assumption. A lack of deposition by the precursor alone, or a window's upper end, is therefore no sign that it's stable. In the other limit, if its carbon can also become graphite with no barrier, which may be too easy, the precursor alone first goes on depositing at 375 °C in rev-vdW-DF2. Only bare C atoms and chains become graphite, so any other fragments can jam the face, and delay that by over 100 K. Up to 400 °C the film is etched as TiCl4 in only some functionals (350 °C in rev-vdW-DF2; 300 to 400 °C in optB88-vdW), so that may be their error. Near or below the simulated amounts of N*, DFT's layers rebuild the face or react, so their saturation is unsure, and a real face may go on reacting.", "rev-vdW-DF2": 0.0, "r²SCAN+rVV10": 0.0, "optB88-vdW": 0.0, "RPBE": 0.0}], "agreement": {"margin": 25.0, "all methods but RPBE": {"on_each_member's_sign": {"agree": 0, "disagree": 0, "too_close_to_tell": 12}, "on_each_pair's_order": {"agree": 0, "disagree": 0, "too_close_to_tell": 66}}, "all methods": {"on_each_member's_sign": {"agree": 0, "disagree": 0, "too_close_to_tell": 12}, "on_each_pair's_order": {"agree": 0, "disagree": 0, "too_close_to_tell": 66}}, "r²SCAN+rVV10 against rev-vdW-DF2": {"on_each_member's_sign": {"agree": 0, "disagree": 0, "too_close_to_tell": 12}, "on_each_pair's_order": {"agree": 0, "disagree": 0, "too_close_to_tell": 66}, "mean_difference": 0.0, "mean_absolute_difference_as_percent_of_the_mean_size": null, "mean_absolute_difference_in_changes_between_members_as_percent_of_their_mean_size": null}, "optB88-vdW against rev-vdW-DF2": {"on_each_member's_sign": {"agree": 0, "disagree": 0, "too_close_to_tell": 12}, "on_each_pair's_order": {"agree": 0, "disagree": 0, "too_close_to_tell": 66}, "mean_difference": 0.0, "mean_absolute_difference_as_percent_of_the_mean_size": null, "mean_absolute_difference_in_changes_between_members_as_percent_of_their_mean_size": null}, "RPBE against rev-vdW-DF2": {"on_each_member's_sign": {"agree": 0, "disagree": 0, "too_close_to_tell": 12}, "on_each_pair's_order": {"agree": 0, "disagree": 0, "too_close_to_tell": 66}, "mean_difference": 0.0, "mean_absolute_difference_as_percent_of_the_mean_size": null, "mean_absolute_difference_in_changes_between_members_as_percent_of_their_mean_size": null}}}]}